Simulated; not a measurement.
{"formula": "Sr2Ru7O18", "space_group": "P-1", "property": "a calculation that gave no result", "of": {"calculation": "the phonons' Boltzmann equation", "settings": {"functional": "r2SCAN", "temperature": 300, "grain": 100}}, "method": {"name": "the phonons' Boltzmann equation, for the crystal as relaxed in r²SCAN", "program": "dft"}, "notes": ["The remaining notes are on the crystal's structure and ground state.", "r²SCAN can choose the wrong magnetic order, or give one to a crystal that really has none."], "caution": "The crystal's structure or ground state is in some doubt; see the notes after the results.", "structure": {"cell": {"a": 6.665, "b": 7.048, "c": 7.538, "alpha": 92.39, "beta": 95.24, "gamma": 115.94}, "sites": [["Sr", "2i", 0.3148, 0.6826, 0.1046], ["Ru", "1a", 0, 0, 0], ["Ru", "2i", 0.1702, 0.3813, 0.6955], ["Ru", "2i", 0.2056, 0.8781, 0.6891], ["Ru", "2i", 0.387, 0.2803, 0.3831], ["O", "2i", 0.0637, 0.2723, 0.916], ["O", "2i", 0.0911, 0.7616, 0.4537], ["O", "2i", 0.0917, 0.1295, 0.2508], ["O", "2i", 0.1043, 0.6058, 0.7832], ["O", "2i", 0.2831, 0.1682, 0.6099], ["O", "2i", 0.287, 0.0111, 0.9305], ["O", "2i", 0.32, 0.5159, 0.4769], ["O", "2i", 0.4835, 0.5509, 0.8109], ["O", "2i", 0.4969, 0.0838, 0.3238]], "relaxed_in": "r²SCAN", "starting_structure": "a guess, made by putting other elements into another crystal's structure, and relaxing or resizing it with learned potentials"}, "ground_state": {"method": "r²SCAN", "program": "dft", "energy_above_hull_meV_per_atom": 15, "magnetic_order": "antiferromagnetic", "kind_of_order_is_decided_in_this_method": false}, "notes_on_the_results": {"notes": ["The conductivity isn't settled, since in 1 of the first 2 pairs of displaced supercells the electrons settled with other magnetic moments than the crystal's at rest. The supercells have other k-points and another smearing than the ground state, which can change a metal's moments too.", "The remaining notes are on the crystal's structure and ground state.", "The magnetic order is undecided, since the lowest states are too close to rank with confidence.", "Against the structure on which the magnetic orders were first compared, the lowest one's relaxation strains the crystal by up to 1.9% and shifts atoms by up to 0.10 Å.", "Without a U, the gap in r²SCAN of a compound with moments on an open d shell can be several times too narrow.", "The ground state leaves out spin–orbit coupling, which is strong on Ru, and can change or remove the moments, and with them the order and any gap."]}, "run_times": {"this_calculation": ["Drawing of randomly displaced supercells: 10 s on 4 vCPUs (Intel Xeon).", "r²SCAN single point, 4 runs (12 k-points, spin-polarised): from 3.9 min (162 atoms) to 16 min (270 atoms) on 16 vCPUs (AMD EPYC), summing to 39 min.", "Together these used 10 vCPU-hours."]}}